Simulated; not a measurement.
{"formula": "Zr2Ti3Ir", "space_group": "R-3m", "property": "Bader charges", "method": {"name": "r²SCAN, with Bader's analysis of the density", "program": "our DFT code", "known_error": "In our tests on over 100 crystals, our DFT code's and VASP's mean charges of an element differed by 0.01 e in the median, and by about 0.3 e at most, in perchlorates, where our DFT code's match a calculation with all the electrons."}, "notes": ["A Bader charge is not an oxidation state: in a salt it's usually smaller, and in an alloy it also counts how the atoms share the space.", "Our own script averages the atoms' charges, and gives any maximum of the density on a bond between two like atoms of a non-metal or metalloid to those atoms.", "Electrons between the atoms, as in an electride, count as an atom's unless the density has a maximum there.", "The values leave out spin–orbit coupling."], "caution": "The crystal's structure or ground state is in some doubt; see the notes after the results.", "structure": {"cell": {"a": 5.592, "c": 12.179}, "sites": [["Zr", "6c", 0, 0, 0.3755], ["Ti", "9d", 0.5, 0, 0.5], ["Ir", "3a", 0, 0, 0]], "relaxed_in": "r²SCAN", "starting_structure": "a guess, made by putting other elements into another crystal's structure, and relaxing or resizing it with learned potentials"}, "values": {"mean_charges_e": {"Zr": 0.77, "Ti": 0.48, "Ir": -2.97}, "mean_basin_volumes_Å3": {"Zr": 18.5, "Ti": 14.5, "Ir": 29.4}}, "ground_state": {"method": "r²SCAN", "program": "our DFT code", "energy_above_hull_meV_per_atom": 0, "magnetic_order": "none"}, "notes_on_the_results": {"notes": ["The remaining notes are on the crystal's structure and ground state.", "Learned potentials relaxed some other structures of this formula and put them higher, and DFT didn't calculate them, so one may still be lower."]}, "run_times": {"this_property": ["Our DFT code, r²SCAN single point with Bader charges (6 atoms, 784 k-points): 24 s on 4 vCPUs (AMD EPYC)."]}}